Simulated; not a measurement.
{"property": "local vibrational modes of a defect", "host": "α-quartz SiO₂", "formula": "SiO2", "defect": "a vacancy of O paired with an interstitial H", "symbol": "v_O–H_i", "charge": "-1", "space_group_of_the_host": "P3_221", "series": ["Local modes of an interstitial H paired with another defect, in α-quartz SiO₂", "Local modes of v_O–H_i in α-quartz SiO₂, by charge", "Local modes of v_O–H_i(-1) across hosts"], "method": "Every value is calculated by DFT, and not measured, in the plane-wave PAW program VASP 6.6.1, and is in the meta-GGA r²SCAN unless it's under another method's name. The cell has 72 sites, on the lattice of r²SCAN in our DFT code, with one mean-value k-point, a cutoff of 500 eV and the PAW files H_GW, O_GW_new and Si. Its charge has a uniform background, and its forces no correction for that. Each run began with a rough one in PBEsol, from neutral atoms, whose mismatch in charge can set off a BRMIX warning there. The form and spin that it starts from were the lowest at this charge in HSE06, in a search of many sites, shapes and spins in our DFT code, on an earlier build, in which this charge is stable for some Fermi levels. That leaves out states whose carrier spreads into the host's bands. Such a search misses a lower form in about 4% of cases. r²SCAN relaxed that start, and moved the light atom (H#1) by ±0.02 Å along three axes. The other force constants began as the perfect supercell's in r²SCAN, with guessed springs for new bonds. Those that a local mode needs were then calculated, by further moves along it, until at least 95% of it lay along calculated moves. That analysis is by our own code. To compare methods, the screened hybrid HSE06 and the GGAs PBEsol and RPBE were each set to relax the defect in that cell, and to move it there along the highest of those modes, up to three (only the highest of a degenerate set), allowing for a small change in their shape. All keep that one lattice. Each method's own would change its values. A stretch's anharmonic levels solve Schrödinger's equation on r²SCAN's curve along that mode alone. That leaves out its coupling to bends, rotation and the neighbours' own motion, which matters most for H between two atoms or in a strong hydrogen bond. There is no dispersion term, spin–orbit coupling, temperature or zero-point expansion of the lattice.", "lab_check": "For modes of H, r²SCAN passed a check against 43 measured lines, mostly stretches, in Si, Ge, III–V and II–VI compounds and oxides. Taking the anharmonic fundamental where one is given, it was 3.3% off on average and 12% at worst, and its changes between defects in one host were 15% off, with the right sign in all 61 that were over 3%. Ten of those stretches have only a harmonic value, which was 5% too high on average. With the same anharmonic shifts, HSE06 was about 4% off (mostly too high), PBEsol 6% (mostly too low) and RPBE 3%. Over both H and heavier atoms, 45 isotope shifts were 4.6% off. Most of the measured lines were read in abstracts, reviews and tables, and no mode in a gap of the host's bands was among them.", "known_error": "In 95 defects in oxides, nitrides and other crystals with wide gaps, a cell of about twice this size changed local modes by 0.5% on average and 2.6% at most, but for one that relaxed otherwise. A 2×2×2 k-mesh changed those of about 120 defects by 0.2% on average and 3% at most. Harder PAW files at 950 eV changed 115 defects' modes by 0.5% on average and 7% at most. Moving every atom changed three defects' by at most 0.2%. A mode near a band's edge can count as local in one cell and not in another, and one can be missed if it's weakly localised, above all in a gap, or if it lies mostly on a displaced neighbour. Under 1,000 cm⁻¹ HSE06's values, which come from its forces, are now and then rough. ", "definitions": "A local mode here lies outside the perfect crystal's phonon bands (over 1% above their top, or in a gap and 2.5% clear of them), and has at least 30% of its kinetic energy on the light atoms and their neighbours. The defect's other atoms may have modes of their own, which are given apart, and only where they were calculated and lie over 2% above the bands. The point group is that of the atoms within about 3 Å of the defect, to 0.05 Å. Modes that it makes degenerate are given as one, at their mean, since the cell's shape and its k-points can split them, and can lower the point group too. Wavenumbers are harmonic unless they're called anharmonic, and are for each element's commonest isotope. Whether a mode shows in infrared absorption or Raman scattering isn't calculated. A light atom's force constants and own wavenumbers are with every other atom held, along its three principal axes, and aren't lines of a spectrum. Its quartiles are those of the wavenumbers among which its kinetic energy along that axis is shared once all atoms move. Inside the host's bands these are rough, since they rest mostly on the perfect crystal's force constants, and are no sharp lines. A small v is a vacancy.", "structure_in_r²SCAN": {"shape": "One H lies between the sites, with 1 Si at 1.53 Å. A 2-fold site of O is empty, 1.52 Å from the H. Of the host's other atoms, these have drawn together: Si–Si from 3.06 to 2.43 Å.", "point_group": "C1", "atoms_Å": {"H#1": "0.000 0.000 0.000", "Si#2": "1.265 -0.453 -0.727", "Si#3": "3.773 -0.545 -2.731", "O#4": "2.793 -0.864 -1.526", "Si#5": "-0.968 -0.546 -2.804", "O#6": "0.493 -0.249 -2.231"}, "largest_force_left_eV/Å": 0.01}, "electrons_in_r²SCAN": {"net_spin_μB": 0, "least_gap_within_one_spin_at_the_k_point_eV": 4.19, "energies_of_other_net_spins_above_it_unrelaxed_eV": {"2 μB": 3.86}}, "top_of_the_host's_phonon_bands_in_r²SCAN": "1226 cm⁻¹, from the force constants of a perfect cell of 144 sites. Those lack the long-range field of the longest longitudinal optical waves, which may lie higher, or in a gap. Without that field a gap among the optical bands can also close, and a mode in it then isn't listed.", "local_modes": [{"r²SCAN_wavenumber_cm⁻¹": 1980, "degeneracy": 1, "lies": "61% above the host's phonon bands", "motion": "It mainly stretches Si#2–H#1.", "shares_of_its_kinetic_energy": {"H#1": 0.97, "Si#2": 0.02}, "moves_for_a_longest_of_1": {"H#1": "-0.82 0.30 0.48"}, "changes_of_bonds_with_those_moves": {"H#1–Si#2": 1.03}, "direction_of_H#1's_move": "61° from the c axis", "isotopes_in_r²SCAN": [{"change": "D in place of H at H#1", "wavenumber_cm⁻¹": 1422, "shift_cm⁻¹": -557.3, "ratio_of_H's_to_D's": 1.392}, {"change": "³⁰Si in place of ²⁸Si at Si#2", "wavenumber_cm⁻¹": 1978, "shift_cm⁻¹": -1.5}], "anharmonic_in_r²SCAN": {"fundamental_cm⁻¹": 1929, "change_from_the_harmonic_%": -2.6, "first_overtone_cm⁻¹": 3812, "fundamental_with_D_cm⁻¹": 1395, "ratio_of_H's_to_D's": 1.382, "change_in_Si#2–H#1_in_Å_and_energy_in_eV": ["-0.336 1.368", "-0.168 0.257", "0.000 0.000", "0.168 0.158", "0.336 0.519", "0.504 0.988"], "notes": ["Of the terms that are left out, the neighbours' giving way to its mean pull would by itself lower it by roughly 1%."]}, "by_method_cm⁻¹": {"r²SCAN": 1980, "HSE06": 1998, "PBEsol": 1909, "RPBE": 1986}, "methods'_range_as_%_of_their_mean": 4.5}, {"r²SCAN_wavenumber_cm⁻¹": 990, "degeneracy": 1, "lies": "in the gap between the host's phonon bands, from 861 to 1062 cm⁻¹", "shares_of_its_kinetic_energy": {"H#1": 0.32, "O#6": 0.26, "Si#5": 0.12, "O#4": 0.1, "Si#3": 0.07, "Si#2": 0.02}, "moves_for_a_longest_of_1": {"H#1": "0.49 0.07 0.87", "Si#3": "-0.06 -0.02 0.06", "O#4": "0.09 0.03 -0.11", "Si#5": "-0.11 -0.02 -0.04", "O#6": "0.21 0.02 0.07"}, "direction_of_H#1's_move": "30° from the c axis", "isotopes_in_r²SCAN": [{"change": "D in place of H at H#1", "no_value": "It then mixes with other modes, or no longer counts as local."}, {"change": "¹⁸O in place of ¹⁶O at O#6", "wavenumber_cm⁻¹": 970, "shift_cm⁻¹": -19.7}], "by_method_cm⁻¹": {"r²SCAN": 990, "HSE06": 994, "PBEsol": 954, "RPBE": 944}, "methods'_range_as_%_of_their_mean": 5.1}], "light_atoms_in_r²SCAN": [{"atom": "H#1", "neighbours_Å": {"Si#2": 1.527}, "principal_axes": [{"axis": "-0.82 0.30 0.48", "force_constant_eV/Å²": 14.1, "own_wavenumber_cm⁻¹": 1954, "quartiles_cm⁻¹": [1980, 1980, 1980]}, {"axis": "-0.36 -0.93 -0.03", "force_constant_eV/Å²": 3.9, "own_wavenumber_cm⁻¹": 1025, "quartiles_cm⁻¹": [1000, 1040, 1070]}, {"axis": "0.44 -0.20 0.88", "force_constant_eV/Å²": 3.78, "own_wavenumber_cm⁻¹": 1010, "quartiles_cm⁻¹": [990, 1060, 1070]}], "harmonic_zero_point_energy_saved_by_D_meV": 71}], "bonds_by_method_Å": {"H#1–Si#2": {"r²SCAN": 1.527, "HSE06": 1.524, "PBEsol": 1.543, "RPBE": 1.525}}, "host_crystal": {"primitive_cell_Å": ["4.9192 0.0000 0.0000", "-2.4596 4.2602 0.0000", "0.0000 0.0000 5.4160"], "supercell_matrices": {"72 sites": [[-1, -2, -1], [1, 2, -1], [2, 0, -1]]}}, "run_times": ["r²SCAN relaxation, force constants and local modes, in VASP, in the small cell (72 atoms): 1,784 s on 16 vCPUs (Intel Xeon).", "HSE06 relaxation and displacements, in VASP, in the small cell (72 atoms): 2,515 s on 16 vCPUs (AMD EPYC).", "PBEsol relaxation and displacements, in VASP, in the small cell (72 atoms): 402 s on 16 vCPUs (AMD EPYC).", "RPBE relaxation and displacements, in VASP, in the small cell (72 atoms): 472 s on 16 vCPUs (Intel Xeon).", "r²SCAN single point at another spin, in VASP, in the small cell (72 atoms): 118 s on 16 vCPUs (Intel Xeon)."]}